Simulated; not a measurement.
{"formula": "Sc3Ru3SiAs2", "space_group": "P-62m", "property": "orbital make-up of the electronic states", "method": {"name": "r²SCAN, with Löwdin's projections of the states", "program": "our DFT code", "known_error": "In our tests on 61 crystals, our DFT code and VASP agreed within 0.05 eV on a centre and 1 point on a share nine times in ten, but another choice of orbitals often changes a share by 10 to 60% of itself, and typically moves a centre by 0.1 eV, or by 0.3 for an early metal's d and 0.7 for a metal's p."}, "notes": ["Our DFT code projects the states on free atoms' orbitals, made orthogonal by Löwdin's method, and our own script averages over energy, so counts and shares are approximate.", "A shell's centre is the mean energy of the middle 80% of its filled states, over all its element's atoms, and its marks are the means around their 10% and 90% points. Its count includes its share of the bonds, so a formally empty shell has one too.", "Energies are from the Fermi level, and states are counted down to −12 eV, or −17 for Sc 3d, Si 3p, As 4s and As 4p. A shell may have gaps between its marks, so its centre is a mean and needn't be a level. Weight in a distant band can pull a mark far out, and the centre too.", "Densities of states are of both spins, and are converged to about 5%, except beside narrow peaks and in dips. Those at the Fermi level are averaged over about 0.1 eV, so beside a steep edge they take in its tail.", "The rest of the states lies in shells that aren't named, such as most elements' outer s, or in no orbital, as between the atoms. Most metals' empty p shells aren't projected on, so their neighbours' counts and shares take in part of that weight.", "The d shell of Sc is wide enough to take in part of the neighbours' states, so its weight in the filled states and at the Fermi level can be too high."], "values": {"filled_shells": {"Sc 3d": {"electrons_per_atom": 1.9, "centre_eV": -2.74, "lower_mark_eV": -7.1, "upper_mark_eV": -0.9}, "Ru 4d": {"electrons_per_atom": 7.5, "centre_eV": -2.55, "lower_mark_eV": -4.9, "upper_mark_eV": -1.0}, "Si 3p": {"electrons_per_atom": 2.8, "centre_eV": -4.16, "lower_mark_eV": -5.8, "upper_mark_eV": -1.7}, "As 4s": {"electrons_per_atom": 1.5, "centre_eV": -12.03, "lower_mark_eV": -12.6, "upper_mark_eV": -9.9}, "As 4p": {"electrons_per_atom": 3.9, "centre_eV": -4.09, "lower_mark_eV": -5.8, "upper_mark_eV": -1.5}}, "states_at_the_fermi_level_per_eV_per_atom": 0.26, "mean_states_per_eV_per_atom_in_ranges_from_the_fermi_level": {"−1.5 to 0 eV": 0.63, "−0.3 to 0 eV": 0.32, "0 to 0.3 eV": 0.27, "0 to 1.5 eV": 0.53}, "shares_at_the_fermi_level_percent": {"Ru 4d": 62, "Sc 3d": 21, "Si 3p": 5, "As 4p": 4, "the rest": 8}, "states_at_the_fermi_level_per_eV_per_atom_of_its_element": {"Sc 3d": 0.16, "Ru 4d": 0.48, "Si 3p": 0.12, "As 4s": 0.005, "As 4p": 0.048}}, "structure": {"cell": {"a": 6.746, "c": 3.615}, "sites": [["Sc", "3f", 0.4045, 0, 0], ["Ru", "3g", 0.7582, 0, 0.5], ["Si", "1a", 0, 0, 0], ["As", "2d", "1/3", "2/3", 0.5]], "relaxed_in": "r²SCAN", "starting_structure": "a guess, made by putting other elements into another crystal's structure, and relaxing or resizing it with learned potentials"}, "ground_state": {"method": "r²SCAN", "program": "our DFT code", "energy_above_hull_meV_per_atom": 0, "magnetic_order": "none"}, "notes_on_the_results": {"notes": ["Within 1.5 eV of the Fermi level the density of states, per eV and atom and averaged over about 0.1 eV, is highest (1.34) at −1.35 eV. It stays above half of that from −2.78 to −0.93 eV, which reaches beyond those 1.5 eV. Within 1.5 eV of the Fermi level it is lowest (0.22) at −0.45 eV."]}, "run_times": {"this_property": ["Our DFT code, r²SCAN single point with density of states (9 atoms, 360 k-points, 2,178-point k-mesh for the density of states): 62 s on 4 vCPUs (AMD EPYC)."]}}